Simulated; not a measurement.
{"title": "Ordered monolayers of R–PO(OH)₂ (R = 11-aminoundecyl) on bare Ta(110)", "method": "Plane-wave PAW DFT in VASP 6.6.1, at 0 K with no vibrations. rev-vdW-DF2 relaxed the structures, and r²SCAN+rVV10, optB88-vdW and BEEF-vdW are single points on those. The three vdW-DFs use VASP's recommended PAW datasets at 500 eV, and r²SCAN+rVV10 harder ones at 600 eV. The single points have real-space projectors, a dipole correction and on a metal a finer mesh of k-points than the relaxations. Smearing is Gaussian, of 0.15 eV on a metal and otherwise 0.03, and energies are extrapolated to none. At each density, rigid molecules with extended chains were packed from random starts, the learned potential PET-MAD-S with D3 relaxed and varied the best of those, and DFT relaxed the lowest few. The free molecule is the lowest of up to four conformers, with its chain extended. A second search on the potential began from the lowest arrangements of the heads and their protons that it had found with ethyl tails.", "known_errors": "This kind of calculation missed our marks against measured monolayers, each of which was compared at its measured density, or else at the one with the lowest energy per molecule. For 33 layers the change of work function was off by 0.5 to 0.6 eV (69 to 87%, by the functional), mostly too negative, which is about as poor as guessing one value. Only 8 of those were measured from a clean face, and there rev-vdW-DF2 was off by 0.4 eV (56%). The tilts of 22 were off by 23° (109%), mostly too large. The thicknesses of 13 were off by 18%, and the densities of 18 by 19%, both mostly too small. The energies are unchecked. A second, harder search of 55 random layers found a packing over 0.1 eV lower for 3 of them, by up to 0.3 eV (16%). It moved their changes of work function, which depend strongly on the packing, by about 0.14 eV (12%) on average, and by up to 1.6 eV. Finer k-points moved 16 layers' energies by at most 0.02 eV (0.3% on average). The layer is a perfect crystal with at most three molecules in its cell, on a flat face. So small a cell can space the heads unevenly, which overstates a layer's crowding. A real layer has disordered chains, domains and pinholes, and may rebuild the face, as thiolates do on Cu, Ag and Au by binding adatoms. The search started from the stated form of the head, with acidic protons free to move, so another form may be lower. No barrier to forming the layer, or to its falling apart, was calculated. The energies leave out the entropy that a gas loses on binding, and any solvent, so they don't by themselves say which density forms. ", "face": {"name": "bare Ta(110)", "made": "The slab was cut from the bulk crystal, with 4 atomic layers. The lowest 2 are held at the bulk's places. It keeps the lattice constants of r²SCAN+rVV10, and was relaxed again in each layer's own cell."}, "molecule": {"formula": "C₁₁H₂₆NO₃P", "smiles": "OP(=O)(O)CCCCCCCCCCCN", "R": "11-aminoundecyl"}, "equation": "R–PO(OH)₂ → RPO₃H* + ½ H₂", "notation": "* marks what is on the face, and a negative energy is downhill from the clean face and the gas. A tilt is from the face's normal, and the thickness runs from the clean face's highest atom to each molecule's highest, both other than H, and is averaged over the cell's molecules. The change of work function is that of the vacuum level over the face, against that under the slab.", "layers": [{"molecules_per_nm²": 5.21, "area_per_molecule_Å²": 19.2, "molecules_in_the_cell": 2, "k_points": "5×9", "energy_of_the_equation_per_molecule_eV": {"rev-vdW-DF2": -3.91, "r²SCAN+rVV10": -4.21, "optB88-vdW": -4.43, "BEEF-vdW": -3.1}, "energy_per_area_in_rev-vdW-DF2_eV_per_nm²": -20.4, "change_of_work_function_eV": {"rev-vdW-DF2": -3.08, "r²SCAN+rVV10": -3.31, "optB88-vdW": -3.04, "BEEF-vdW": -2.93}, "work_function_of_the_clean_slab_eV": {"rev-vdW-DF2": 5.02, "r²SCAN+rVV10": 5.0, "optB88-vdW": 4.99, "BEEF-vdW": 5.01}, "tilt_of_each_tail_degrees": [26, 26], "thickness_Å": 16.9, "gauche_bonds_within_the_cell's_tails": 0, "each_molecule's_bonds_to_the_face_Å": ["O–Ta 2.20, O–Ta 2.22", "O–Ta 2.23, O–Ta 2.28, O–Ta 2.34, O–Ta 2.35"], "packings_relaxed_with_the_potential": 236, "DFT's_other_packings_above_it_eV_per_molecule": [0.09, 0.15, 0.16]}, {"molecules_per_nm²": 4.35, "area_per_molecule_Å²": 23.0, "molecules_in_the_cell": 1, "k_points": "8×10", "energy_of_the_equation_per_molecule_eV": {"rev-vdW-DF2": -3.97, "r²SCAN+rVV10": -4.2, "optB88-vdW": -4.52, "BEEF-vdW": -3.54}, "energy_per_area_in_rev-vdW-DF2_eV_per_nm²": -17.3, "change_of_work_function_eV": {"rev-vdW-DF2": -2.02, "r²SCAN+rVV10": -2.23, "optB88-vdW": -1.98, "BEEF-vdW": -1.95}, "work_function_of_the_clean_slab_eV": {"rev-vdW-DF2": 4.98, "r²SCAN+rVV10": 5.01, "optB88-vdW": 4.99, "BEEF-vdW": 5.01}, "tilt_of_each_tail_degrees": [37], "thickness_Å": 15.7, "gauche_bonds_within_the_cell's_tails": 0, "each_molecule's_bonds_to_the_face_Å": ["O–Ta 2.10, O–Ta 2.16"], "packings_relaxed_with_the_potential": 236, "DFT's_other_packings_above_it_eV_per_molecule": [0.0, 0.11]}, {"molecules_per_nm²": 3.72, "area_per_molecule_Å²": 26.8, "molecules_in_the_cell": 2, "k_points": "4×9", "energy_of_the_equation_per_molecule_eV": {"rev-vdW-DF2": -4.0, "r²SCAN+rVV10": -4.28, "optB88-vdW": -4.52, "BEEF-vdW": -3.46}, "energy_per_area_in_rev-vdW-DF2_eV_per_nm²": -14.9, "change_of_work_function_eV": {"rev-vdW-DF2": -3.23, "r²SCAN+rVV10": -3.44, "optB88-vdW": -3.2, "BEEF-vdW": -3.08}, "work_function_of_the_clean_slab_eV": {"rev-vdW-DF2": 5.02, "r²SCAN+rVV10": 5.0, "optB88-vdW": 4.98, "BEEF-vdW": 5.0}, "tilt_of_each_tail_degrees": [49, 49], "thickness_Å": 13.3, "gauche_bonds_within_the_cell's_tails": 0, "each_molecule's_bonds_to_the_face_Å": ["O–Ta 2.09, O–Ta 2.17", "O–Ta 2.27, O–Ta 2.27, O–Ta 2.28, O–Ta 2.32"], "packings_relaxed_with_the_potential": 234, "DFT's_other_packings_above_it_eV_per_molecule": [0.03, 0.07, 0.11, 0.17, 0.38]}], "between_the_densities": {"molecules_per_nm²_with_the_lowest_energy_per_molecule": {"rev-vdW-DF2": 3.72, "r²SCAN+rVV10": 3.72, "optB88-vdW": 4.35, "BEEF-vdW": 4.35}, "one_density_is_within_0.05_eV_of_the_lowest_in_every_method": false, "energy_of_each_added_molecule_eV": {"from 3.72 to 4.35 per nm²": {"rev-vdW-DF2": -3.8, "r²SCAN+rVV10": -3.7, "optB88-vdW": -4.6, "BEEF-vdW": -4.1}, "from 4.35 to 5.21 per nm²": {"rev-vdW-DF2": -3.6, "r²SCAN+rVV10": -4.3, "optB88-vdW": -4.0, "BEEF-vdW": -0.9}}, "note": "An added molecule's energy is a small difference between two layers, which magnifies their errors several times."}, "structure_of_one_layer": {"molecules_per_nm²": 4.35, "cell_Å": [[4.754, 2.689, 0.0], [-3.803, 2.689, 0.0], [0.0, 0.0, 42.0]], "atoms_Å": ["Ta 0.95 1.34 1.00 held", "Ta 1.90 2.69 3.33 held", "Ta -1.88 1.37 5.65", "Ta -0.94 2.71 8.10", "Ta 0.00 4.03 1.00 held", "Ta 0.00 0.00 3.33 held", "Ta 0.94 1.33 5.65", "Ta 1.91 2.69 7.73", "Ta -1.90 1.34 1.00 held", "Ta -0.95 2.69 3.33 held", "Ta 0.00 4.03 5.66", "Ta 0.00 -0.01 8.12", "O 3.99 5.33 10.25", "P 4.59 4.12 11.00", "O 4.58 2.81 10.21", "O 6.09 4.43 11.45", "C 3.62 3.94 12.50", "C 4.00 2.77 13.41", "C 2.96 2.57 14.51", "C 3.29 1.44 15.48", "C 2.19 1.22 16.52", "C 2.50 0.10 17.52", "C 1.39 -0.10 18.56", "C 1.67 -1.21 19.56", "C 0.55 -1.40 20.59", "C 0.84 -2.50 21.60", "C -0.29 -2.71 22.61", "N 0.04 -3.77 23.56", "H 6.77 3.85 10.98", "H 3.67 4.90 13.05", "H 2.58 3.83 12.14", "H 5.00 2.93 13.85", "H 4.08 1.84 12.80", "H 1.98 2.37 14.04", "H 2.85 3.51 15.08", "H 3.46 0.50 14.92", "H 4.25 1.65 16.00", "H 1.24 0.99 16.00", "H 2.02 2.16 17.07", "H 3.45 0.32 18.04", "H 2.67 -0.85 16.98", "H 1.23 0.85 19.10", "H 0.43 -0.30 18.03", "H 2.62 -1.01 20.08", "H 1.83 -2.17 19.02", "H 0.39 -0.44 21.12", "H -0.40 -1.61 20.06", "H 1.77 -2.29 22.16", "H 1.02 -3.46 21.07", "H -1.24 -2.88 22.05", "H -0.45 -1.78 23.19", "H 0.05 -4.69 23.09", "H -0.65 -3.83 24.31"]}, "run_times": ["rev-vdW-DF2 relaxation of a molecule in VASP, with the learned potential PET-MAD-S choosing the steps, 4 runs (42 atoms): 250 to 518 s each on 32 vCPUs (AMD EPYC, Intel Xeon).", "single points of a molecule in VASP, in rev-vdW-DF2, optB88-vdW, BEEF-vdW (42 atoms): 497 s on 32 vCPUs (AMD EPYC).", "single points of a molecule in VASP, in r²SCAN+rVV10 (42 atoms): 528 s on 32 vCPUs (Intel Xeon).", "rev-vdW-DF2 relaxation of a molecule in VASP, with the learned potential PET-MAD-S choosing the steps (2 atoms): 160 s on 8 vCPUs (AMD EPYC).", "single points of a molecule in VASP, in rev-vdW-DF2, optB88-vdW, BEEF-vdW (2 atoms): 206 s on 8 vCPUs (AMD EPYC).", "single points of a molecule in VASP, in r²SCAN+rVV10 (2 atoms): 183 s on 8 vCPUs (AMD EPYC).", "search over packings with the learned potential PET-MAD-S and D3, 12 runs (44 to 110 atoms): 200 to 1,120 s each on 32 vCPUs (AMD EPYC, Intel Xeon).", "rev-vdW-DF2 relaxation in VASP, with the learned potential PET-MAD-S choosing the steps, 13 runs (53 to 110 atoms): 1,339 to 5,362 s each on 32 vCPUs (AMD EPYC, Intel Xeon).", "rev-vdW-DF2 relaxation in VASP, with the learned potential PET-MAD-S choosing the steps, 7 runs (12 to 28 atoms): 560 to 1,530 s each on 16 vCPUs (AMD EPYC, Intel Xeon).", "single points in VASP, in rev-vdW-DF2, optB88-vdW, BEEF-vdW, 4 runs (53 to 110 atoms): 1,667 to 5,762 s each on 32 vCPUs (AMD EPYC).", "single points in VASP, in r²SCAN+rVV10, 6 runs (12 to 110 atoms): 2,845 to 7,586 s each on 32 vCPUs (AMD EPYC).", "single points in VASP, in rev-vdW-DF2, with spin, 3 runs (53 to 110 atoms): 939 to 1,790 s each on 32 vCPUs (AMD EPYC).", "single points in VASP, in rev-vdW-DF2, optB88-vdW, BEEF-vdW, 4 runs (12 to 28 atoms): 1,809 to 4,325 s each on 16 vCPUs (AMD EPYC).", "search over packings with the learned potential PET-MAD-S and D3, 6 runs (24 to 53 atoms): 95 to 371 s each on 16 vCPUs (AMD EPYC, Intel Xeon)."]}